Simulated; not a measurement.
{"formula": "CaAu2S2", "space_group": "I4_1/amd", "property": "orbital make-up of the electronic states", "method": {"name": "r²SCAN, with Löwdin's projections of the states", "program": "our DFT code", "known_error": "In our tests on 61 crystals, our DFT code and VASP agreed within 0.05 eV on a centre and 1 point on a share nine times in ten, but another choice of orbitals often changes a share by 10 to 60% of itself, and typically moves a centre by 0.1 eV, or by 0.3 for an early metal's d and 0.7 for a metal's p."}, "notes": ["Our DFT code projects the states on free atoms' orbitals, made orthogonal by Löwdin's method, and our own script averages over energy, so counts and shares are approximate.", "A shell's centre is the mean energy of the middle 80% of its filled states, over all its element's atoms, and its marks are the means around their 10% and 90% points. Its count includes its share of the bonds, so a formally empty shell has one too.", "Energies are from the valence-band top, and states are counted down to −12 eV, or −17 for S 3p. A shell may have gaps between its marks, so its centre is a mean and needn't be a level. Weight in a distant band can pull a mark far out, and the centre too.", "The shares of the highest filled and the lowest empty state are means over any states that are degenerate with them. Those within 0.3 eV can differ, since a flatter band nearby can outweigh that state.", "The rest of the states lies in shells that aren't named, such as most elements' outer s, or in no orbital, as between the atoms. Most metals' empty p shells aren't projected on, so their neighbours' counts and shares take in part of that weight.", "The empty d shell of Ca is projected on for the shares, and not for the counts.", "The d shell of Ca is wide enough to take in part of the neighbours' states, so its weight in the filled states can be too high.", "These states are calculated without spin–orbit coupling, which would split Au 5d.", "The remaining notes are on the crystal's structure and ground state.", "The gap in r²SCAN is typically 20 to 30% too narrow, by our tests.", "With spin–orbit coupling a gap in r²SCAN is usually too narrow, so it needn't be nearer the real one than the gap without."], "values": {"filled_shells": {"Au 5d": {"electrons_per_atom": 9.6, "centre_eV": -3.37, "lower_mark_eV": -5.4, "upper_mark_eV": -1.7}, "S 3p": {"electrons_per_atom": 5.0, "centre_eV": -3.36, "lower_mark_eV": -6.1, "upper_mark_eV": -1.1}}, "shares_within_0.3_eV_of_the_valence_band_top_percent": {"Au 5d": 49, "S 3p": 32, "Ca 3d": 3, "the rest": 16}, "shares_within_0.3_eV_of_the_conduction_band_bottom_percent": {"Ca 3d": 54, "S 3p": 4, "Au 5d": 3, "the rest": 39}, "shares_of_the_highest_filled_state_percent": {"Au 5d": 49, "S 3p": 35, "the rest": 16}, "shares_of_the_lowest_empty_state_percent": {"Ca 3d": 59, "Au 5d": 5, "S 3p": 2, "the rest": 35}}, "structure": {"origin_choice": 2, "cell": {"a": 6.012, "c": 12.358}, "sites": [["Ca", "4a", 0, 0.75, 0.125], ["Au", "8d", 0, 0, 0.5], ["S", "8e", 0, 0.25, 0.1069]], "relaxed_in": "r²SCAN", "starting_structure": "a guess, made by putting other elements into another crystal's structure, and relaxing or resizing it with learned potentials"}, "ground_state": {"method": "r²SCAN", "program": "our DFT code", "energy_above_hull_meV_per_atom": 82, "magnetic_order": "none"}, "run_times": {"this_property": ["Our DFT code, r²SCAN single point with density of states, 2 runs (10 atoms, 5×5×5 k-mesh, 10×10×10 k-mesh for the density of states): 9 to 11 s each on 16 vCPUs (AMD EPYC).", "Of these, the runs added for the analysis of the shells (methods run: r²SCAN) used 2.9 vCPU-minutes.", "Of these, the runs added for the analysis of the band edges (methods run: r²SCAN) used 2.4 vCPU-minutes.", "A calculation may also rest on runs that weren't added for it."]}}